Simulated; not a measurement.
{"formula": "Y4FeB14", "space_group": "P4/mnc", "property": "Bader charges", "method": {"name": "r²SCAN, with Bader's analysis of the density", "program": "our DFT code", "known_error": "In our tests on over 100 crystals, our DFT code's and VASP's mean charges of an element differed by 0.01 e in the median, and by about 0.3 e at most, in perchlorates, where our DFT code's match a calculation with all the electrons."}, "notes": ["A Bader charge is not an oxidation state: in a salt it's usually smaller, and in an alloy it also counts how the atoms share the space.", "Our own script averages the atoms' charges, and gives any maximum of the density on a bond between two like atoms of a non-metal or metalloid to those atoms.", "Electrons between the atoms, as in an electride, count as an atom's unless the density has a maximum there.", "The remaining notes are on the crystal's structure and ground state.", "r²SCAN can give a metal moments that are too large, or that the real one lacks, and can choose the wrong order."], "caution": "The crystal's structure or ground state is in some doubt; see the notes after the results.", "structure": {"cell": {"a": 7.21, "c": 7.552}, "sites": [["Y", "8h", 0.1919, 0.3287, 0], ["Fe", "2a", 0, 0, 0], ["B", "4e", 0, 0, 0.3885], ["B", "8g", 0.0872, 0.5872, 0.25], ["B", "16i", 0.0381, 0.8265, 0.2307]], "relaxed_in": "r²SCAN", "starting_structure": "a guess, made by putting other elements into another crystal's structure, and relaxing or resizing it with learned potentials"}, "values": {"mean_charges_e": {"Y": 1.79, "Fe": 0.13, "B": -0.52}, "mean_basin_volumes_Å3": {"Y": 13.2, "Fe": 10.4, "B": 9.5}}, "ground_state": {"method": "r²SCAN", "program": "our DFT code", "energy_above_hull_meV_per_atom": 0, "magnetic_order": "antiferromagnetic", "kind_of_order_is_decided_in_this_method": false}, "notes_on_the_results": {"notes": ["The remaining notes are on the crystal's structure and ground state.", "The magnetic order is undecided, since the lowest states are too close to rank with confidence."]}, "run_times": {"this_property": ["Our DFT code, r²SCAN single point with Bader charges (76 atoms, 128 k-points, spin-polarised): 4.1 min on 16 vCPUs (AMD EPYC)."]}}